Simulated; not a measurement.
{"subject": "Diffusion of O along the coherent interface of Rh(111) with Ru(0001)", "series": ["Solutes and the host's own atoms diffusing along the coherent interface of Rh(111) with Ru(0001), in which the moving element changes", "Diffusion of O along interfaces of Rh (fcc), in which the liner or cap changes"], "method": "Plane-wave PAW r²SCAN, at a cutoff of 540 eV, with no spin–orbit coupling, zero-point energy, tunnelling or entropy. The periodic cell has 132 sites and one defect, 9.3 Å from its images. Its size is fixed, as are the atoms at its second interface, 15.4 Å away through the Rh and 8.5 Å on the other side. The perfect crystal's cell has 108 sites, and meshes that are about as dense. A learned potential proposed the defect's forms and the hops between them, some of several atoms at once, from 4.5 Å into the Rh, where heights are negative, to 1.0 Å beyond the interface. The guest wasn't tried on the sites of the Ru or inside that, where it may lie lower. An optimiser of ours then relaxed on r²SCAN's forces the forms that might be lowest, and the forms and saddles of the lowest routes, aiming at 0.03 eV/Å, on 6 k-points and with a Gaussian smearing of 0.25 eV. Those runs had no spin. Hops in which atoms pass from site to site in a ring round the cell were left out. Each relaxed hop was traced from end to end, in steps that move no atom by more than about 1 Å, so a short one may have no points but its ends and its top. No frequencies were calculated. Each energy is a single point on 33 k-points, with a search for lower electronic states, extrapolated from a smearing of 0.15 eV. There the program solves a few k-points and interpolates to the rest, and the search's trials take a coarser mesh. The other methods are such single points on r²SCAN's deciding structures, on 33 k-points, scaled to their own volume of Rh: PBEsol (510 eV, lengths × 0.9943) and RPBE (510 eV, lengths × 1.0142). Lengths, charges and moments are r²SCAN's. A route is a chain of hops that carries O on without end, at least partly along the named direction, and its migration barrier is its highest point over that defect's lowest form. Each activation energy counts from the lowest state in its own cell, so where the interface binds the mover it can have a higher one than the crystal and still carry more. An activation energy adds the cost of forming that defect from the lowest state of O in the same cell, with the host's atoms taken from or given to the perfect crystal. O was made to travel only as an interstitial.", "known_errors": "In random cases without a gap, a second search, twice as hard and on another potential, changed the easiest direction's value by 0.03 eV on average (2% of the mean value), and by over 0.1 eV in 4 of 32, and the other direction's by 0.02 eV on average (1% of the mean value), and by over 0.1 eV in 3 of 32. In tests, mostly of metals' grain boundaries, a new search in a cell of about twice the area changed the easiest direction's value by 0.15 eV on average (8% of the mean value), and by over 0.1 eV in 7 of 12, and the other direction's by 0.13 eV on average (6% of the mean value), and by over 0.1 eV in 3 of 11. One ordered boundary or interface at 0 K isn't a real one, which is more disordered and has many routes.", "lab_check": "This sort missed its lab check, of activation energies along wires' interfaces. Differences between liners or caps were off by 0.39 eV, or 128% of their measured size. Real liners and caps are often amorphous, and ours are crystals.", "clean_interface": {"method": "r²SCAN", "surface_cells_of_wire_and_partner": [1, 1], "angle_between_their_shortest_lattice_vectors_deg": 0.0, "wire_strain_percent": 0, "partner_principal_strains_percent": [-0.6, -0.6], "wire_thickness_A": 15.4, "partner_thickness_A": 8.5, "wire_atoms_in_a_full_layer": 12, "wire_atoms_added_at_the_interface": 0, "wires_outer_layers": [{"atoms": 12, "spacing_from_the_partners_first_layer_A": 2.16}], "pairs_across_the_interface": {"Rh-Ru": {"shortest_A": 2.66, "within_3.46_A": {"pairs_per_nm2": 48.0, "mean_A": 2.66}}}, "work_of_separation_J_m2": 5.1, "work_of_parting_one_layer_within_the_wire_J_m2": 4.34, "found_by": "learned potentials' searches over translations and the number of the wire's atoms, with the lowest forms relaxed in r²SCAN. The orientation and termination were chosen, and the interface was kept sharp."}, "in_the_perfect_crystal": [{"defect": "O on a site", "searched": {"PET-MAD": {"starts": 5, "forms": 1}, "r²SCAN": {"forms": 1}}, "forms": [{"form": "A", "O": {"neighbours_A": {"Rh": [1.97, 1.97, 1.97]}, "next_atom_beyond_those_A": 2.9, "Voronoi_volume_A3": 12.9, "from_the_nearest_Rh_site_A": 1.05, "Bader_charge_e": -0.8}, "over_the_lowest_form_eV": {"r²SCAN": 0.0}}], "lowest_form_over_the_lowest_state_of_O_here_eV": {"r²SCAN": 0.28, "PBEsol": 0.25, "RPBE": 0.17}}, {"defect": "O as an interstitial", "searched": {"PET-MAD": {"starts": 23, "forms": 2, "paths": 8}, "r²SCAN": {"forms": 2, "paths": 1}}, "forms": [{"form": "A", "O": {"neighbours_A": {"Rh": [1.91, 1.91, 1.91, 1.91]}, "next_atom_beyond_those_A": 3.17, "Voronoi_volume_A3": 10.2, "Bader_charge_e": -0.87}, "over_the_lowest_form_eV": {"r²SCAN": 0.0}}, {"form": "B", "O": {"neighbours_A": {"Rh": [2.05, 2.05, 2.05, 2.05, 2.05, 2.05]}, "next_atom_beyond_those_A": 3.33, "Voronoi_volume_A3": 8.6, "Bader_charge_e": -0.92}, "over_the_lowest_form_eV": {"r²SCAN": 0.99}}], "lowest_form_over_the_lowest_state_of_O_here_eV": {"r²SCAN": 0.0, "PBEsol": 0.0, "RPBE": 0.0}, "main_hops": [{"hop": 1, "between_forms": ["A", "B"], "atoms_that_move_A": [["O", 1.64]], "O_at_the_top": {"neighbours_A": {"Rh": [1.88, 1.88, 1.88]}, "next_atom_beyond_those_A": 2.52, "Voronoi_volume_A3": 9.6, "Bader_charge_e": -0.89}, "top_over_its_two_ends_eV": {"r²SCAN": [1.53, 0.53]}, "top_over_the_lowest_form_eV": {"r²SCAN": 1.53}}], "lowest_route_in_any_direction": {"hops_in_a_repeat": 2, "repeat_A": 2.69, "highest_hop": 1, "migration_barrier_eV": {"r²SCAN": 1.53, "PBEsol": 1.48, "RPBE": 1.33}}}], "at_the_interface": [{"defect": "O on a site", "searched": {"PET-MAD": {"starts": 10, "forms": 2}, "r²SCAN": {"forms": 1}}, "forms": [{"form": "A", "O": {"height_A": -0.06, "neighbours_A": {"Ru": [1.96, 1.97, 1.97]}, "next_atom_beyond_those_A": 2.89, "Voronoi_volume_A3": 12.9, "from_the_nearest_Rh_site_A": 1.02, "Bader_charge_e": -0.87}, "over_the_lowest_form_eV": {"r²SCAN": 0.0}}], "lowest_form_over_the_lowest_state_of_O_here_eV": {"r²SCAN": 0.03, "PBEsol": 0.0, "RPBE": 0.0}}, {"defect": "O as an interstitial", "searched": {"PET-MAD": {"starts": 77, "forms": 8, "paths": 110}, "r²SCAN": {"forms": 3, "paths": 2, "further_tops_looked_at": 2}}, "forms": [{"form": "A", "O": {"height_A": -2.74, "neighbours_A": {"Rh": [1.91, 1.91, 1.91, 1.92]}, "next_atom_beyond_those_A": 3.16, "Voronoi_volume_A3": 10.3, "Bader_charge_e": -0.88}, "over_the_lowest_form_eV": {"r²SCAN": 0.0}}, {"form": "B", "O": {"height_A": -2.26, "neighbours_A": {"Rh": [2.03, 2.04, 2.04, 2.08, 2.08, 2.08]}, "next_atom_beyond_those_A": 3.3, "Voronoi_volume_A3": 8.7, "Bader_charge_e": -0.93}, "over_the_lowest_form_eV": {"r²SCAN": 0.96}}], "lowest_form_over_the_lowest_state_of_O_here_eV": {"r²SCAN": 0.0, "PBEsol": 0.05, "RPBE": 0.08}, "main_hops": [{"hop": 1, "between_forms": ["A", "B"], "atoms_that_move_A": [["O", 1.62]], "O_at_the_top": {"height_A": -2.52, "neighbours_A": {"Rh": [1.88, 1.88, 1.91]}, "next_atom_beyond_those_A": 2.47, "Voronoi_volume_A3": 9.7, "Bader_charge_e": -0.9}, "top_over_its_two_ends_eV": {"r²SCAN": [1.53, 0.57]}, "top_over_the_lowest_form_eV": {"r²SCAN": 1.53}}, {"hop": 2, "between_forms": ["B", "A"], "atoms_that_move_A": [["O", 1.63]], "O_at_the_top": {"height_A": -2.52, "neighbours_A": {"Rh": [1.88, 1.88, 1.91]}, "next_atom_beyond_those_A": 2.47, "Voronoi_volume_A3": 9.7, "Bader_charge_e": -0.9}, "top_over_its_two_ends_eV": {"r²SCAN": [0.58, 1.54]}, "top_over_the_lowest_form_eV": {"r²SCAN": 1.54}}], "lowest_route_along_[-101]": {"hops_in_a_repeat": 2, "repeat_A": {"[-101]": 2.69, "[1-21]": 0.0}, "highest_hop": 2, "migration_barrier_eV": {"r²SCAN": 1.54, "PBEsol": 1.5, "RPBE": 1.34}}, "lowest_route_along_[1-21]": {"hops_in_a_repeat": 2, "repeat_A": {"[-101]": 1.34, "[1-21]": 2.33}, "highest_hop": 2, "migration_barrier_eV": {"r²SCAN": 1.54, "PBEsol": 1.5, "RPBE": 1.34}}}], "result": {"in the perfect crystal": {"carried_in_r²SCAN_by": "O as an interstitial", "activation_energy_eV": {"r²SCAN": 1.53, "PBEsol": 1.48, "RPBE": 1.33}}, "along [-101]": {"carried_in_r²SCAN_by": "O as an interstitial", "activation_energy_eV": {"r²SCAN": 1.54, "PBEsol": 1.55, "RPBE": 1.41}}, "along [1-21]": {"carried_in_r²SCAN_by": "O as an interstitial", "activation_energy_eV": {"r²SCAN": 1.54, "PBEsol": 1.55, "RPBE": 1.41}}, "segregation_energy_eV_negative_if_bound": {"r²SCAN": -0.22, "PBEsol": -0.25, "RPBE": -0.31}, "easiest_top_over_the_lowest_state_in_the_perfect_crystal_eV": {"r²SCAN": 1.32, "PBEsol": 1.3, "RPBE": 1.11}, "easiest_direction_less_the_perfect_crystal_eV": {"r²SCAN": 0.01, "PBEsol": 0.07, "RPBE": 0.08}, "agreement": "In PBEsol and RPBE the activation energy is higher along the interface. In r²SCAN the difference is within 0.05 eV of zero. They span 0.07 eV, or 88% of the largest.", "with_the_segregation_energy_counted": {"about": "That difference plus the segregation energy is the change in the activation energy of the flux of O, while it's dilute and in equilibrium with the perfect crystal. A strongly bound one soon fills its sites, and then gains less.", "easiest_direction_less_the_perfect_crystal_eV": {"r²SCAN": -0.21, "PBEsol": -0.18, "RPBE": -0.22}, "agreement": "The methods agree on the sign. In r²SCAN, PBEsol and RPBE that flux has a lower activation energy along the interface. They span 0.04 eV, or 18% of the largest."}, "log10_rates": {"about": "The common logarithm of (kT/h) exp(−E/kT), per second, with that activation energy as E. The prefactor is assumed, and entropies and correlation are left out, so it may be off by a few powers of ten.", "at_100_C": {"easiest direction": {"r²SCAN": -7.9, "PBEsol": -8.0, "RPBE": -6.2, "spread": 1.8}, "perfect crystal": {"r²SCAN": -7.8, "PBEsol": -7.1, "RPBE": -5.1, "spread": 2.7}}, "at_400_C": {"easiest direction": {"r²SCAN": 1.6, "PBEsol": 1.5, "RPBE": 2.6, "spread": 1.1}, "perfect crystal": {"r²SCAN": 1.7, "PBEsol": 2.1, "RPBE": 3.2, "spread": 1.5}}}}, "structures": {"of": "O as an interstitial, at the interface, relaxed in r²SCAN", "cell_A": [[8.0618, 4.6545, 0.0], [-8.0618, 4.6545, 0.0], [1.3436, -0.7757, 23.9322]], "interface_at_z_A": 11.97, "symbols": "Rh Ru Rh Ru Rh Ru Rh Ru Rh Ru Rh Ru Rh Ru Rh Ru Rh Ru Rh Ru Rh Ru Rh Ru Rh Rh Rh Rh Rh Rh Ru Ru Ru Rh Rh Rh Rh Rh Rh Ru Ru Ru Rh Rh Rh Rh Rh Rh Ru Ru Ru Rh Rh Rh Rh Rh Rh Ru Ru Ru Rh Rh Rh Rh Rh Rh Ru Ru Ru Rh Rh Rh Rh Rh Rh Ru Ru Ru Rh Rh Rh Rh Rh Rh Ru Ru Ru Rh Rh Rh Rh Rh Rh Ru Ru Ru Rh Rh Rh Rh Rh Rh Ru Ru Ru Rh Rh Rh Rh Rh Rh Ru Ru Ru Rh Rh Rh Rh Rh Rh Ru Ru Ru Rh Rh Rh Rh Rh Rh Ru Ru Ru O", "lowest_form_A": [[-4.04, 3.88, 21.58], [-1.35, 2.33, 19.42], [-5.38, 6.21, 21.58], [-2.7, 4.66, 19.42], [-0.01, 1.56, 21.58], [2.68, 0.0, 19.42], [-1.35, 3.88, 21.58], [1.33, 2.33, 19.42], [-2.7, 6.21, 21.58], [-0.01, 4.66, 19.42], [1.33, 3.88, 21.58], [4.02, 2.33, 19.42], [-0.01, 6.21, 21.58], [2.68, 4.66, 19.42], [-1.35, 8.54, 21.58], [1.33, 6.99, 19.42], [4.02, 3.88, 21.58], [6.71, 2.33, 19.42], [2.68, 6.21, 21.58], [5.36, 4.66, 19.42], [1.33, 8.54, 21.58], [4.02, 6.99, 19.42], [5.36, 6.21, 21.58], [8.05, 4.66, 19.42], [-2.7, 3.11, 23.8], [-2.7, 3.11, 2.05], [-1.36, 2.34, 4.23], [-4.04, 3.88, 6.43], [-2.7, 3.11, 8.64], [-1.36, 2.33, 10.88], [-4.0, 3.86, 13.1], [-1.35, 2.33, 15.18], [-4.04, 3.88, 17.31], [-4.04, 5.44, 23.8], [-4.04, 5.43, 2.06], [-2.69, 4.66, 4.24], [-5.38, 6.21, 6.43], [-3.83, 5.55, 8.56], [-2.69, 4.66, 10.89], [-5.38, 6.26, 13.1], [-2.69, 4.66, 15.18], [-5.38, 6.21, 17.31], [1.33, 0.78, 23.8], [1.34, 0.78, 2.05], [2.68, 0.0, 4.25], [-0.04, 1.58, 6.4], [1.12, 0.9, 8.56], [2.68, 0.01, 11.14], [-0.01, 1.56, 13.06], [2.68, 0.01, 15.18], [-0.01, 1.56, 17.31], [-0.01, 3.11, 23.8], [-0.01, 3.11, 2.06], [1.33, 2.33, 4.24], [-1.36, 3.89, 6.44], [-0.04, 3.14, 8.64], [1.33, 2.34, 10.9], [-1.35, 3.88, 13.06], [1.33, 2.34, 15.18], [-1.35, 3.88, 17.31], [-1.35, 5.44, 23.8], [-1.35, 5.43, 2.06], [-0.01, 4.66, 4.25], [-2.67, 6.23, 6.4], [-1.3, 5.44, 8.64], [-0.01, 4.66, 10.89], [-2.7, 6.22, 13.06], [-0.01, 4.66, 15.17], [-2.7, 6.21, 17.31], [2.68, 3.11, 23.8], [2.68, 3.1, 2.05], [4.03, 2.33, 4.24], [1.33, 3.88, 6.44], [2.68, 3.11, 8.64], [4.02, 2.34, 10.89], [1.34, 3.89, 13.06], [4.03, 2.34, 15.18], [1.33, 3.89, 17.31], [1.33, 5.44, 23.8], [1.33, 5.43, 2.06], [2.68, 4.65, 4.23], [0.0, 6.22, 6.44], [1.32, 5.39, 8.64], [2.68, 4.66, 10.88], [-0.01, 6.22, 13.06], [2.68, 4.66, 15.17], [-0.01, 6.21, 17.31], [-0.01, 7.76, 23.8], [-0.0, 7.76, 2.05], [1.34, 6.98, 4.24], [-1.35, 8.54, 6.44], [-0.01, 7.76, 8.64], [1.32, 6.98, 10.9], [-1.35, 8.54, 13.06], [1.33, 6.98, 15.18], [-1.35, 8.54, 17.31], [5.36, 3.11, 23.8], [5.36, 3.11, 2.06], [6.72, 2.34, 4.23], [4.02, 3.88, 6.44], [5.4, 3.14, 8.64], [6.71, 2.33, 10.88], [4.02, 3.89, 13.06], [6.71, 2.33, 15.18], [4.02, 3.89, 17.31], [4.02, 5.43, 23.8], [4.02, 5.43, 2.06], [5.36, 4.66, 4.25], [2.68, 6.18, 6.4], [4.04, 5.39, 8.64], [5.36, 4.66, 10.89], [2.68, 6.21, 13.06], [5.36, 4.66, 15.17], [2.68, 6.21, 17.31], [2.68, 7.76, 23.8], [2.68, 7.76, 2.05], [4.02, 6.98, 4.24], [1.34, 8.54, 6.43], [2.68, 7.52, 8.56], [4.03, 6.98, 10.9], [1.3, 8.52, 13.1], [4.02, 6.98, 15.18], [1.33, 8.54, 17.31], [6.71, 5.44, 23.8], [6.71, 5.43, 2.06], [8.05, 4.66, 4.24], [5.36, 6.22, 6.44], [6.66, 5.44, 8.64], [8.04, 4.66, 10.89], [5.37, 6.22, 13.06], [8.05, 4.66, 15.18], [5.37, 6.21, 17.31], [-5.38, 4.66, 9.22]], "top_of_the_easiest_route_A": [[-4.04, 3.88, 21.58], [-1.35, 2.33, 19.42], [-5.38, 6.21, 21.58], [-2.7, 4.66, 19.42], [-0.01, 1.56, 21.58], [2.68, 0.0, 19.42], [-1.35, 3.88, 21.58], [1.33, 2.33, 19.42], [-2.7, 6.21, 21.58], [-0.01, 4.66, 19.42], [1.33, 3.88, 21.58], [4.02, 2.33, 19.42], [-0.01, 6.21, 21.58], [2.68, 4.66, 19.42], [-1.35, 8.54, 21.58], [1.33, 6.99, 19.42], [4.02, 3.88, 21.58], [6.71, 2.33, 19.42], [2.68, 6.21, 21.58], [5.36, 4.66, 19.42], [1.33, 8.54, 21.58], [4.02, 6.99, 19.42], [5.36, 6.21, 21.58], [8.05, 4.66, 19.42], [-2.7, 3.11, 23.8], [-2.69, 3.1, 2.05], [-1.35, 2.33, 4.23], [-4.04, 3.88, 6.44], [-2.72, 3.12, 8.62], [-1.39, 2.36, 11.14], [-4.04, 3.89, 13.06], [-1.36, 2.34, 15.19], [-4.04, 3.89, 17.31], [-4.04, 5.43, 23.8], [-4.04, 5.43, 2.05], [-2.7, 4.66, 4.24], [-5.38, 6.21, 6.44], [-4.05, 5.42, 8.64], [-2.7, 4.67, 10.89], [-5.38, 6.21, 13.06], [-2.7, 4.67, 15.18], [-5.38, 6.21, 17.31], [1.34, 0.78, 23.8], [1.34, 0.78, 2.06], [2.68, 0.0, 4.25], [-0.01, 1.56, 6.43], [1.38, 0.75, 8.64], [2.69, -0.0, 10.89], [0.01, 1.55, 13.12], [2.68, 0.0, 15.18], [-0.01, 1.56, 17.32], [-0.01, 3.11, 23.8], [-0.01, 3.1, 2.05], [1.34, 2.33, 4.24], [-1.36, 3.89, 6.4], [0.12, 3.34, 8.48], [1.39, 2.33, 10.94], [-1.36, 3.94, 13.1], [1.34, 2.34, 15.18], [-1.35, 3.89, 17.31], [-1.35, 5.43, 23.8], [-1.35, 5.43, 2.05], [-0.0, 4.66, 4.23], [-2.7, 6.2, 6.43], [-1.37, 5.45, 8.64], [-0.01, 4.66, 10.89], [-2.7, 6.22, 13.06], [-0.0, 4.66, 15.19], [-2.7, 6.22, 17.31], [2.68, 3.11, 23.8], [2.68, 3.1, 2.05], [4.02, 2.33, 4.24], [1.38, 3.9, 6.38], [2.71, 3.11, 8.64], [4.03, 2.32, 10.89], [1.34, 3.89, 13.06], [4.02, 2.33, 15.17], [1.34, 3.89, 17.32], [1.34, 5.43, 23.8], [1.34, 5.43, 2.05], [2.69, 4.66, 4.22], [-0.0, 6.2, 6.43], [1.38, 5.49, 8.64], [2.68, 4.66, 10.88], [-0.01, 6.21, 13.06], [2.68, 4.66, 15.18], [-0.01, 6.22, 17.31], [-0.01, 7.76, 23.8], [-0.01, 7.76, 2.05], [1.34, 6.99, 4.24], [-1.35, 8.49, 6.37], [0.0, 7.73, 8.64], [1.34, 6.99, 10.89], [-1.35, 8.54, 13.06], [1.33, 6.99, 15.17], [-1.35, 8.54, 17.32], [5.37, 3.11, 23.8], [5.37, 3.1, 2.05], [6.71, 2.31, 4.22], [4.03, 3.88, 6.43], [5.34, 3.04, 8.64], [6.71, 2.33, 10.89], [4.02, 3.89, 13.06], [6.71, 2.33, 15.18], [4.02, 3.89, 17.31], [4.02, 5.44, 23.8], [4.03, 5.44, 2.04], [5.37, 4.65, 4.23], [2.68, 6.22, 6.43], [3.99, 5.44, 8.64], [5.36, 4.66, 10.89], [2.68, 6.21, 13.06], [5.36, 4.65, 15.19], [2.68, 6.21, 17.31], [2.68, 7.76, 23.8], [2.68, 7.76, 2.05], [4.02, 6.99, 4.24], [1.34, 8.54, 6.44], [2.69, 7.77, 8.64], [4.01, 6.98, 10.89], [1.34, 8.54, 13.06], [4.01, 6.99, 15.18], [1.34, 8.54, 17.31], [6.71, 5.44, 23.8], [6.71, 5.43, 2.05], [8.06, 4.65, 4.24], [5.36, 6.22, 6.4], [6.57, 5.2, 8.48], [8.08, 4.61, 10.94], [5.32, 6.2, 13.1], [8.05, 4.65, 15.18], [5.36, 6.21, 17.31], [-0.64, 1.91, 9.44]]}, "run_times": ["search for forms and paths on the learned potential PET-MAD, 13 runs (108 to 133 atoms): 2 to 380 s each on 8 vCPUs (AMD EPYC, Intel Xeon).", "search for forms and paths on the learned potential PET-MAD (133 atoms): 993 s on 16 vCPUs (AMD EPYC).", "r²SCAN relaxations of forms, paths and saddles in the DFT code, 8 runs (132 to 133 atoms): 196 to 1,704 s each on 16 vCPUs (AMD EPYC, Intel Xeon).", "r²SCAN single point, with a search for lower electronic states, in the DFT code, 6 runs (108 to 132 atoms): 495 to 4,309 s each on 16 vCPUs (AMD EPYC, Intel Xeon, Intel Xeon 6975P-C).", "PBEsol stresses of the perfect crystal, for its lattice, in the DFT code (1 atoms): 6 s on 16 vCPUs (AMD EPYC).", "PBEsol single point, with a search for lower electronic states, in the DFT code, 5 runs (108 to 133 atoms): 22 to 32 s each on one H100.", "RPBE stresses of the perfect crystal, for its lattice, in the DFT code (1 atoms): 5 s on 16 vCPUs (AMD EPYC).", "RPBE single point, with a search for lower electronic states, in the DFT code, 5 runs (108 to 133 atoms): 24 to 42 s each on one H100.", "r²SCAN single point, with a search for lower electronic states, in the DFT code, 4 runs (133 atoms): 56 to 78 s each on one H100.", "PBEsol single point, with a search for lower electronic states, in the DFT code, 4 runs (108 to 132 atoms): 155 to 654 s each on 16 vCPUs (AMD EPYC, Intel Xeon).", "RPBE single point, with a search for lower electronic states, in the DFT code, 4 runs (108 to 132 atoms): 250 to 2,073 s each on 16 vCPUs (AMD EPYC, AMD EPYC 9755, Intel Xeon).", "r²SCAN relaxations of forms, paths and saddles in the DFT code, 4 runs (108 to 109 atoms): 280 to 502 s each on 8 vCPUs (AMD EPYC, AMD EPYC 9755, Intel Xeon).", "r²SCAN single point, with a search for lower electronic states, in the DFT code (108 atoms): 37 s on one H200."]}